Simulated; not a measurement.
{"film": "amorphous In–Nb oxide (In:Nb = 5:1)", "defect": "one H in an oxygen vacancy", "series": "Single H atoms in oxygen vacancies in amorphous In–Nb oxide (In:Nb = 5:1), from site to site", "method": "Plane-wave PAW DFT in our DFT code, at the one k-point (¼, ¼, ¼) and at the film's own fixed lattice. r²SCAN found the structures, with the middle of a smooth cutoff at 330 eV in the searches and then at 540 eV. HSE06, DD-PBE0 and HISS are single points at those structures, at 510 eV. DD-PBE0 has 1/ε∞ = 0.242 of exact exchange, by the film's calculated ε∞, and HISS is a double range-separated hybrid. An even number of electrons was relaxed without spin, and then tested for a lower magnetic state in r²SCAN, but in the hybrids' single points only at saddles with a narrow gap, and where Nb has about a fifth or more of r²SCAN's highest filled level. \"HSE06, relaxed\" is no single point, but has each structure converged again in HSE06. At each charge DFT relaxed starting structures about the site, and for a full shell that stayed there a learned potential proposed more. The lowest form at the site was taken, which needn't be the lowest in the cell. Where hops were searched, it then settled, step by step, into any lower minimum that it reaches with its electrons kept, either over less than 0.2 eV or, if that minimum is no hop away, by a way no higher than its lowest hop. Values are for the settled form unless they say otherwise. No search was made for single electrons on one or two Nb ions, which r²SCAN may not hold. Only forms with the H on metal were searched, and a hydroxyl beside trapped electrons may lie lower, as one did by 1.1 eV in r²SCAN in a cell of amorphous SnO₂. Further electrons count as the defect's if a metal within 4.2 Å of the H has a good share of them, so their trap may be a new bond beside it. Some starts at −1 moved metals, an O or the H by 1 to 3 Å to make room for one, and how fast such a form arises is unknown. The learned potential followed up only the first round of those starts, and only where that gave a new or lower form. A hop moves an O or H by over 1.5 Å to another site, or changes what an H is bonded to. It keeps any trapped electrons at every minimum and saddle on its way, and in r²SCAN has a barrier back of at least 0.15 eV. Its barrier is r²SCAN's highest saddle over the start, with no zero-point energy or correction for images. Where it has several, those within 0.1 eV of that one were tested too, and some lower ones, as where its prefactor is large. Its rate adds the waiting time over any of them that lengthens the wait by a quarter or more in some method. An untested one may still be the slowest. A rate is along that one way, and counts no time in any minimum but the start. A hop's end may fall further. A single hop may be undone, so these aren't the activation energies of diffusion. Climbing-image nudged elastic bands (NEBs) ran towards the likeliest neighbouring minima. A saddle was sought at each hump, and any that converged was relaxed down both sides, until saddles, or NEBs with no hump, joined the two ends, or a few rounds had run. The lowest hops found are given, with each sort of end in turn. Rates are from harmonic transition-state theory with quantum modes and no thermal expansion, times Skodje and Truhlar's tunnelling factor for a parabolic barrier. A prefactor is one saddle's rate divided by exp(−barrier/kT), so it includes the zero-point energy, which the barrier leaves out. Every method's rate has r²SCAN's prefactor, in which any other mode within 15 cm⁻¹ of zero counts as 15. The modes are the whole cell's, at the lower cutoff. Structures and charges are r²SCAN's. A metal counts as bonded to O and to H within 2.65 and 2.45 Å for In and 2.65 and 2.35 Å for Nb. A bond to O is broken or made if it passes that by 0.15 Å on both sides. Coordinates are in Å from the O, the vacant site, the H or the middle of two H.", "film's_making": "The film is modelled by 6 cubic and periodic cells of 160 atoms, with no surface and no hydrogen of their own. They're fully oxidised (In at +3, Nb at +5), so no cation dopes them, and they have no carriers. A learned potential cooled each from a melt, at 30 K/ps from 1,900 to 700 K, at no pressure. Its cations began mixed at random, and cells so small can't show whether they would separate. r²SCAN relaxed the cells to zero pressure, though a cube keeps a shear stress, mostly of 1 to 2 GPa, and aged them: it put a vacancy (neutral, and +2) or a proton at each O, or a hydride beside each metal atom, relaxed, undid that and relaxed again, and kept forms that were over 0.04 eV lower with no O–O or metal–metal bond. A wider search can still find lower ones. A sputtered or ALD film isn't made so, and its structure may differ.", "known_errors": "A random sample of defects was repeated, across some tens of amorphous oxides of In or Sn with various other cations. At the same structures, 55 r²SCAN barriers differed in VASP by 0.04 eV (root mean square; 5% of their mean). Against the RPA at the same structures, 227 barriers differed by 14% of their mean in r²SCAN, 8% in HSE06, 7% in DD-PBE0 and 18% in HISS (root mean squares). On average r²SCAN's were 7% lower, and HISS's 7% higher. The following tests are of the same methods in amorphous In–Ga–Zn oxides, and not in this film. At 34 sites r²SCAN's search was repeated with twice the effort and another seed. Of their 50 lowest barriers, 37 stayed within 0.05 eV. The rest moved by a median of 24%, and three several-fold, mostly as the defect began in another form. At the full cutoff and with opposite finite differences, 12 hops' r²SCAN prefactors moved by 0.08 of a decade (root mean square; 20%), but the harmonic approximation itself wasn't tested. Converged again in cells eight times as large, in r²SCAN at the lower cutoff, 61 barriers moved by 0.10 eV (root mean square; 12% of their mean), and most where the defect rearranges the film widely. Nine more had saddles whose filled level lay over r²SCAN's conduction edge or within 0.3 eV of it, and at least four of those ionised. Even with their electrons kept at the defect, the nine fell by 25% on average (17% in HSE06 at those structures), and two by over 75%.", "lab_check": "Nothing that this method gives for defects in this film has been checked against measurements. Against six measured amorphous oxides with Sn or Mg, HSE06's gaps were on average 31% too narrow, and HISS's and DD-PBE0's 12 and 15% off (root mean squares). What follows is of the same method in oxides of In, Ga and Zn alone. We found no measured barrier or rate that is known to be this defect's, so these values are unchecked. Models of films' anneals and transistors' drift that were built on like calculations have missed their tests against measurements.", "cell": {"atoms": "In50 Nb10 O100", "side_Å": 12.96, "film's_density_g/cm³": 6.45}, "site": "cell 6, site 133 (Nb2), an O that was chosen at random, apart from its cell's others", "charges": [{"charge": "+1", "start": {"vacant_O_site_in_the_perfect_film": {"its_metals_(and_how_many_O_each_has)": "Nb at 1.99 Å (6 O), Nb at 1.99 Å (5 O)", "Bader_charge_e": -1.27, "electron's_potential_energy_over_the_mean_at_O_eV": -0.32}, "hydrogen_is": "H on metal", "hydrogen": [{"nearest_O_Å": 2.536, "its_metals": "In at 1.95 Å (4 O), In at 1.95 Å (5 O)", "Bader_charge_e": -0.43}]}, "search": "101 relaxations at neighbouring places, 46 NEBs and 51 saddles", "ionising": "It can give electrons to the conduction band, as it becomes a hydroxyl. In r²SCAN the lowest such way found has its top 1.13 eV over the start. That is only an upper bound, and has no rate, since the band lies well over its true edge at this k-point.", "hops": [{"hop": "H moves among the metals", "saddles_on_the_way": 1, "H_moves_Å": [3.99], "film's_change": {"furthest_move": "In by 0.89 Å", "move_over_0.5_Å": "2 In and 1 O", "bonds_broken": "1 In–O", "bonds_made": "3 In–O"}, "saddle": {"its_unstable_mode_moves_most": "H", "hydrogen": [{"nearest_O_Å": 2.506, "its_metals": "In at 2.01 Å (4 O), In at 2.37 Å (4 O)", "Bader_charge_e": -0.49}], "atoms_within_3.5_Å_of_the_moving_H_xyz": "H 0.00 0.00 0.00; In 1.69 -0.59 0.92; In -1.42 -1.82 0.54; O 0.07 -1.65 1.89; O 1.77 -1.63 -1.09; In 1.44 0.08 -2.40; O -0.47 -0.52 -2.88; O 1.84 1.05 2.22; O -2.57 -1.29 -1.16; Nb -2.34 0.05 -2.51", "imaginary_wavenumber_cm⁻¹": 255}, "end": {"hydrogen_is": "H on metal", "hydrogen": [{"nearest_O_Å": 2.659, "its_metals": "In at 1.84 Å (4 O), In at 2.08 Å (5 O)", "Bader_charge_e": -0.45}]}, "end_over_the_start_eV": {"r²SCAN": 0.36, "HSE06": 0.53, "DD-PBE0": 0.51, "HISS": 0.7, "HSE06, relaxed": 0.51}, "barrier_eV": {"r²SCAN": 0.88, "HSE06": 0.96, "DD-PBE0": 0.95, "HISS": 1.1, "HSE06, relaxed": 0.94}, "barrier's_range_across_methods": {"eV": 0.22, "percent_of_their_mean": 23}, "zero-point_change_eV": -0.04, "rates": {"100 °C": {"prefactor_THz": 7.1, "log10_of_the_rate_per_second": {"r²SCAN": 1.0, "HSE06": -0.1, "DD-PBE0": 0.0, "HISS": -2.0, "HSE06, relaxed": 0.1}, "range_in_decades": 3.0, "H's_rate_over_D's": 1.5}, "250 °C": {"prefactor_THz": 5.6, "log10_of_the_rate_per_second": {"r²SCAN": 4.3, "HSE06": 3.5, "DD-PBE0": 3.5, "HISS": 2.1, "HSE06, relaxed": 3.7}, "range_in_decades": 2.1, "H's_rate_over_D's": 1.3}, "400 °C": {"prefactor_THz": 5.0, "log10_of_the_rate_per_second": {"r²SCAN": 6.1, "HSE06": 5.5, "DD-PBE0": 5.6, "HISS": 4.4, "HSE06, relaxed": 5.6}, "range_in_decades": 1.7, "H's_rate_over_D's": 1.3}}}, {"hop": "from H on metal to a hydroxyl", "saddles_on_the_way": 1, "H_moves_Å": [3.95], "film's_change": {"furthest_move": "In by 0.93 Å", "move_over_0.5_Å": "1 In", "bonds_broken": "1 In–O", "bonds_made": "1 In–O"}, "saddle": {"its_unstable_mode_moves_most": "H", "hydrogen": [{"nearest_O_Å": 1.35, "next_O_Å": 2.86, "between_those_O_Å": 2.63, "nearest_O's_metals": "Nb at 1.91 Å (6 O), In at 2.20 Å (5 O)", "its_metals": "In at 2.00 Å (3 O), In at 2.27 Å (5 O)", "Bader_charge_e": 0.07}], "atoms_within_3.5_Å_of_the_moving_H_xyz": "H 0.00 0.00 0.00; O -0.58 1.21 -0.15; In 0.46 -1.93 0.23; In -1.82 0.18 1.35; Nb 0.43 2.79 0.17; O 0.95 1.96 1.86; O -0.13 -2.26 -1.96; O -0.98 -1.30 2.84; O 1.96 2.58 -0.95; O 0.53 0.89 -3.26; Nb 0.04 -0.96 -3.32", "imaginary_wavenumber_cm⁻¹": 1256}, "end": {"hydrogen_is": "a hydroxyl", "hydrogen": [{"nearest_O_Å": 0.999, "next_O_Å": 1.62, "between_those_O_Å": 2.59, "nearest_O's_metals": "In at 2.11 Å (5 O), In at 2.12 Å (5 O), Nb at 2.38 Å (6 O)", "Bader_charge_e": 0.63}], "trapped_electrons": {"of_the_highest_filled_level": "In with 3 O has 25% (and gains 0.69 e), In with 5 O has 17% (and gains 0.42 e)", "closest_of_those_metals": "In–In at 2.86 Å, against 3.88 in the perfect film"}}, "end_over_the_start_eV": {"r²SCAN": -0.65, "HSE06": -0.66, "DD-PBE0": -0.66, "HISS": -0.41, "HSE06, relaxed": -0.68}, "barrier_eV": {"r²SCAN": 0.93, "HSE06": 1.0, "DD-PBE0": 1.0, "HISS": 1.23, "HSE06, relaxed": 0.99}, "barrier's_range_across_methods": {"eV": 0.3, "percent_of_their_mean": 29}, "zero-point_change_eV": -0.1, "rates": {"100 °C": {"prefactor_THz": 740.0, "log10_of_the_rate_per_second": {"r²SCAN": 2.3, "HSE06": 1.4, "DD-PBE0": 1.4, "HISS": -1.8, "HSE06, relaxed": 1.5}, "range_in_decades": 4.1, "H's_rate_over_D's": 3.5}, "250 °C": {"prefactor_THz": 220.0, "log10_of_the_rate_per_second": {"r²SCAN": 5.4, "HSE06": 4.7, "DD-PBE0": 4.7, "HISS": 2.5, "HSE06, relaxed": 4.8}, "range_in_decades": 2.9, "H's_rate_over_D's": 2.1}, "400 °C": {"prefactor_THz": 140.0, "log10_of_the_rate_per_second": {"r²SCAN": 7.2, "HSE06": 6.7, "DD-PBE0": 6.7, "HISS": 4.9, "HSE06, relaxed": 6.7}, "range_in_decades": 2.2, "H's_rate_over_D's": 1.7}}}, {"hop": "from H on metal to a hydroxyl", "saddles_on_the_way": 1, "H_moves_Å": [1.93], "film's_change": {"furthest_move": "O by 0.58 Å", "move_over_0.5_Å": "1 O", "bonds_broken": "1 In–O"}, "saddle": {"its_unstable_mode_moves_most": "H", "hydrogen": [{"nearest_O_Å": 1.359, "next_O_Å": 2.73, "between_those_O_Å": 2.81, "nearest_O's_metals": "Nb at 1.78 Å (6 O)", "its_metals": "In at 1.81 Å (4 O)", "Bader_charge_e": 0.09}], "atoms_within_3.5_Å_of_the_moving_H_xyz": "H 0.00 0.00 0.00; O 0.18 1.11 -0.77; In -1.06 -0.50 1.38; Nb 1.13 2.42 -0.03; O 1.58 1.52 1.64; O -2.79 0.55 0.08; O -1.13 -0.65 -3.07; O 0.51 -2.74 -1.99", "imaginary_wavenumber_cm⁻¹": 1043}, "end": {"hydrogen_is": "a hydroxyl", "hydrogen": [{"nearest_O_Å": 0.995, "next_O_Å": 2.84, "between_those_O_Å": 3.08, "nearest_O's_metals": "Nb at 1.87 Å (6 O)", "Bader_charge_e": 0.51}], "trapped_electrons": {"of_the_highest_filled_level": "In with 4 O has 31% (and gains 0.89 e)"}}, "end_over_the_start_eV": {"r²SCAN": 0.66, "HSE06": 0.66, "DD-PBE0": 0.67, "HISS": 0.88, "HSE06, relaxed": 0.64}, "barrier_eV": {"r²SCAN": 0.97, "HSE06": 0.99, "DD-PBE0": 0.99, "HISS": 1.19, "HSE06, relaxed": 0.99}, "barrier's_range_across_methods": {"eV": 0.23, "percent_of_their_mean": 22}, "zero-point_change_eV": -0.04, "rates": {"100 °C": {"prefactor_THz": 11.0, "log10_of_the_rate_per_second": {"r²SCAN": 0.0, "HSE06": -0.3, "DD-PBE0": -0.4, "HISS": -3.0, "HSE06, relaxed": -0.3}, "range_in_decades": 3.1, "H's_rate_over_D's": 2.3}, "250 °C": {"prefactor_THz": 6.1, "log10_of_the_rate_per_second": {"r²SCAN": 3.5, "HSE06": 3.2, "DD-PBE0": 3.2, "HISS": 1.3, "HSE06, relaxed": 3.3}, "range_in_decades": 2.2, "H's_rate_over_D's": 1.7}, "400 °C": {"prefactor_THz": 4.9, "log10_of_the_rate_per_second": {"r²SCAN": 5.5, "HSE06": 5.3, "DD-PBE0": 5.2, "HISS": 3.8, "HSE06, relaxed": 5.3}, "range_in_decades": 1.7, "H's_rate_over_D's": 1.6}}}], "notes": ["It also shifts to and from a neighbouring place, over less than 0.2 eV and with too low a barrier back to count as a hop."]}], "note_on_the_runs": "A run of rough relaxations has up to four, with the time of all and the steps of the longest.", "run_times": ["rough r²SCAN relaxations of a search, in our DFT code, 35 runs (160 atoms): 526 to 2,499 s each on 4 vCPUs (AMD EPYC, Intel Xeon).", "rough r²SCAN bands, with their saddles and descents, in our DFT code, 46 runs (160 atoms): 240 to 10,127 s each on 4 vCPUs (AMD EPYC, Intel Xeon).", "r²SCAN saddle search and single point, in our DFT code, 4 runs (160 atoms): 286 to 457 s each on 8 vCPUs (AMD EPYC, Intel Xeon).", "single points in HSE06, DD-PBE0, HISS, with the search for lower states, in our DFT code, 6 runs (160 atoms): 47 to 57 s each on one H100.", "HSE06 saddle search and single point, in our DFT code, 3 runs (160 atoms): 40 s each on one H100.", "r²SCAN relaxation and single point, in our DFT code, 3 runs (160 atoms): 242 to 335 s each on 8 vCPUs (AMD EPYC, Intel Xeon).", "HSE06 relaxation and single point, in our DFT code, 3 runs (160 atoms): 27 to 33 s each on one H100.", "the whole cell's rough r²SCAN force constants, by finite differences, in our DFT code, 4 runs (160 atoms): 171 to 206 s each on one H100."]}